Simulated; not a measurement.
{"material": "amorphous Si₄₈Y₃₆Ta₁₆ oxynitride with 34% N", "family": "silicate, aluminate and oxynitride glasses", "design": {"Al": 0, "Mg": 0, "Sr": 0, "La": 0, "Y": 36, "Sc": 0, "Ta": 16, "Ti": 0, "nitrogen": 34}, "nominal_atomic_percent": {"Si": 18.29, "Y": 13.72, "Ta": 6.1, "O": 40.85, "N": 21.04}, "method": "One small cell of this glass, which a learned potential quenched from the melt. r²SCAN in the DFT code relaxed the atoms without spin, in a cell whose volume the potential had set, and HSE06 was run on the result. A gap lies between a cell's highest filled and lowest empty levels at Γ, so tail and defect states count. The formation energy is from the elements' crystals and O₂ and N₂ molecules, with no correction. The quench is many orders of magnitude faster than any real melt's, and the glass has no hydrogen or pores, so a deposited film may be denser or lighter. This composition may crystallise, unmix or lose nitrogen when it is really melted.", "check_against_measurements": "None of these values has been checked against measurements.", "atoms_in_the_cell": {"N": 17, "O": 33, "Si": 16, "Ta": 4, "Y": 11}, "shows_crystalline_order": false, "formation_energy_ev_per_atom": -2.556, "r2scan_gap_ev": 2.771, "hse06_gap_ev": 3.667, "relaxation": {"converged": true, "steps": 9, "energy_change_ev": -0.261, "largest_force_left_ev_per_angstrom": 0.03}, "structure_from_the_learned_potential": {"cubic_cell_side_angstrom": 10.247, "positions_angstrom": {"N": [[4.378, 7.798, 1.167], [1.168, 9.178, 0.741], [1.476, 1.013, 8.249], [2.51, 8.492, 8.255], [9.332, 6.283, 3.222], [9.911, 8.382, 8.384], [9.066, 5.672, 8.184], [1.581, 2.696, 5.25], [4.148, 6.558, 3.547], [4.417, 6.788, 8.358], [6.763, 6.802, 2.441], [9.044, 8.56, 1.902], [5.084, 9.6, 9.196], [1.21, 3.912, 7.595], [5.906, 4.378, 3.792], [5.423, 2.364, 0.897], [9.149, 2.89, 7.161]], "O": [[9.553, 7.368, 5.931], [1.36, 6.61, 1.895], [5.488, 10.115, 4.566], [6.613, 9.354, 1.111], [0.724, 8.419, 3.858], [2.843, 9.544, 4.889], [10.175, 0.851, 2.398], [4.806, 5.148, 1.149], [2.13, 6.379, 6.775], [8.43, 9.151, 4.331], [3.761, 2.0, 3.216], [2.616, 2.195, 1.021], [7.901, 1.667, 5.006], [1.348, 5.455, 4.402], [5.828, 6.201, 5.743], [10.107, 0.361, 5.846], [6.641, 4.161, 9.613], [4.12, 3.696, 9.214], [1.788, 5.999, 9.431], [0.787, 4.122, 2.186], [3.92, 4.409, 5.499], [7.137, 1.332, 8.905], [7.398, 7.544, 7.453], [9.283, 0.288, 10.202], [9.895, 3.667, 9.707], [4.093, 0.057, 1.513], [7.837, 7.388, 10.166], [4.247, 1.253, 6.373], [8.37, 4.241, 4.931], [4.721, 8.901, 6.65], [8.091, 3.784, 1.98], [7.587, 9.916, 6.622], [6.459, 3.244, 6.612]], "Si": [[8.533, 0.182, 5.438], [0.649, 5.569, 2.924], [9.803, 4.186, 8.133], [9.97, 9.924, 1.333], [2.716, 6.71, 8.299], [4.072, 1.701, 1.627], [9.462, 8.008, 3.481], [4.282, 8.487, 8.219], [5.245, 3.904, 0.207], [7.491, 7.966, 1.395], [5.005, 9.235, 0.632], [4.895, 5.473, 4.599], [7.962, 3.069, 5.98], [5.027, 6.533, 2.064], [9.034, 7.18, 7.446], [4.208, 10.067, 5.571]], "Ta": [[2.05, 4.504, 5.866], [1.051, 9.566, 9.106], [7.665, 4.993, 3.242], [0.676, 1.984, 6.81]], "Y": [[6.333, 5.609, 7.909], [5.204, 1.797, 8.372], [1.929, 3.77, 9.912], [6.549, 8.237, 5.39], [10.112, 6.856, 0.126], [1.447, 2.236, 3.008], [7.613, 9.483, 8.866], [1.217, 8.429, 6.012], [8.087, 2.482, 0.222], [5.34, 2.368, 4.661], [2.669, 8.315, 2.6]]}}, "structure_relaxed_by_dft": {"cubic_cell_side_angstrom": 10.247, "positions_angstrom": {"N": [[4.332, 7.775, 1.146], [1.088, 9.149, 0.649], [1.508, 1.085, 8.313], [2.574, 8.489, 8.259], [9.28, 6.314, 3.278], [9.971, 8.375, 8.317], [9.02, 5.647, 8.064], [1.685, 2.717, 5.283], [4.155, 6.556, 3.537], [4.46, 6.767, 8.377], [6.736, 6.741, 2.351], [9.039, 8.569, 1.926], [5.086, 9.601, 9.216], [1.207, 3.917, 7.586], [5.904, 4.36, 3.756], [5.368, 2.342, 0.789], [9.169, 2.848, 7.165]], "O": [[9.482, 7.411, 5.89], [1.323, 6.591, 1.954], [5.473, 10.097, 4.546], [6.586, 9.306, 1.107], [0.725, 8.429, 3.879], [2.857, 9.48, 4.939], [0.035, 0.794, 2.441], [4.721, 5.104, 1.156], [2.158, 6.357, 6.843], [8.433, 9.203, 4.324], [3.802, 1.991, 3.205], [2.581, 2.21, 1.043], [7.891, 1.676, 4.994], [1.329, 5.547, 4.487], [5.903, 6.216, 5.688], [10.112, 0.428, 5.851], [6.575, 4.202, 9.604], [4.052, 3.692, 9.182], [1.822, 5.991, 9.471], [0.714, 4.119, 2.355], [3.954, 4.463, 5.55], [7.074, 1.358, 8.848], [7.379, 7.564, 7.488], [9.134, 0.377, 0.059], [9.87, 3.685, 9.686], [4.056, 0.049, 1.496], [7.936, 7.455, 10.149], [4.248, 1.224, 6.361], [8.442, 4.232, 4.913], [4.774, 8.886, 6.657], [8.076, 3.746, 1.976], [7.635, 9.922, 6.626], [6.501, 3.314, 6.564]], "Si": [[8.552, 0.211, 5.436], [0.586, 5.594, 3.007], [9.793, 4.184, 8.105], [9.938, 9.946, 1.327], [2.758, 6.702, 8.356], [4.051, 1.701, 1.607], [9.455, 8.039, 3.511], [4.344, 8.465, 8.218], [5.177, 3.916, 0.165], [7.501, 7.945, 1.388], [4.985, 9.21, 0.652], [4.929, 5.478, 4.585], [8.005, 3.08, 5.962], [5.003, 6.504, 2.027], [9.005, 7.188, 7.414], [4.224, 10.036, 5.577]], "Ta": [[2.073, 4.527, 5.872], [1.116, 9.565, 9.022], [7.662, 4.964, 3.23], [0.738, 1.988, 6.814]], "Y": [[6.372, 5.552, 7.827], [5.095, 1.709, 8.451], [1.901, 3.742, 9.882], [6.6, 8.262, 5.409], [10.155, 6.96, 0.17], [1.474, 2.237, 3.046], [7.619, 9.527, 8.89], [1.236, 8.295, 6.004], [8.017, 2.519, 0.144], [5.393, 2.329, 4.673], [2.683, 8.259, 2.63]]}}, "run_times": ["a learned potential's quench at 7 K/ps in LAMMPS, 4 melts to a run, 4 runs (401 to 402 atoms): 4,578 to 5,426 s each on 4 vCPUs (AMD EPYC).", "a learned potential's quench of 6 small cells in LAMMPS (79 atoms): 362 s on 4 vCPUs (AMD EPYC).", "r²SCAN relaxation, 6 runs (79 to 81 atoms): 38 to 47 s each on 16 vCPUs (AMD EPYC).", "r²SCAN single point, 6 runs (79 to 81 atoms): 7 to 25 s each on 16 vCPUs (AMD EPYC, Intel Xeon).", "HSE06 single point, 6 runs (79 to 81 atoms): 16 to 26 s each on 16 vCPUs (AMD EPYC, Intel Xeon)."]}